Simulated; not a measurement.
{"formula": "CmNi2Pt3", "space_group": "P6/mmm", "property": "Bader charges", "method": {"name": "r²SCAN, with Bader's analysis of the density", "program": "our DFT code", "known_error": "In our tests on over 100 crystals, our DFT code's and VASP's mean charges of an element differed by 0.01 e in the median, and by about 0.3 e at most, in perchlorates, where our DFT code's match a calculation with all the electrons."}, "notes": ["A Bader charge is not an oxidation state: in a salt it's usually smaller, and in an alloy it also counts how the atoms share the space.", "Our own script averages the atoms' charges, and gives any maximum of the density on a bond between two like atoms of a non-metal or metalloid to those atoms.", "Electrons between the atoms, as in an electride, count as an atom's unless the density has a maximum there.", "The values leave out spin–orbit coupling.", "The remaining notes are on the crystal's structure and ground state.", "Nearly all the compounds of Cm from which the hull is built are copies of like elements' compounds, so a missing competing phase is likelier than usual.", "r²SCAN can choose the wrong magnetic order in a metal."], "caution": "The crystal's structure or ground state is in some doubt; see the notes after the results.", "values": {"mean_charges_e": {"Cm": 1.67, "Ni": 0.11, "Pt": -0.63}, "mean_basin_volumes_Å3": {"Cm": 19.1, "Ni": 11.4, "Pt": 18.8}}, "structure": {"cell": {"a": 5.303, "c": 4.037}, "sites": [["Cm", "1a", 0, 0, 0], ["Ni", "2c", "1/3", "2/3", 0], ["Pt", "3g", 0.5, 0, 0.5]], "relaxed_in": "r²SCAN", "starting_structure": "a guess, made by putting other elements into another crystal's structure, with its cell estimated from like compounds, by learned potentials and a fit to DFT's volumes"}, "ground_state": {"method": "r²SCAN", "program": "our DFT code", "energy_above_hull_meV_per_atom": 9, "magnetic_order": "ferromagnetic", "kind_of_order_is_decided_in_this_method": false}, "notes_on_the_results": {"notes": ["The remaining notes are on the crystal's structure and ground state.", "The magnetic order is undecided, since the lowest states are too close to rank with confidence."]}, "run_times": {"this_property": ["Our DFT code, r²SCAN single point with Bader charges (6 atoms, 12×12×12 k-mesh, spin-polarised): 67 s on 4 vCPUs (AMD EPYC)."]}}